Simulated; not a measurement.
{"film": "amorphous InGaZnO₄ of low density (5.24 g/cm³)", "defect": "one H in an oxygen vacancy", "series": "Single H atoms in oxygen vacancies in amorphous InGaZnO₄ of low density (5.24 g/cm³), from site to site", "method": "Plane-wave PAW DFT in our DFT code, at the one k-point (¼, ¼, ¼) and at the film's own fixed lattice. r²SCAN found the structures, with the middle of a smooth cutoff at 330 eV in the searches and then at 540 eV. HSE06, DD-PBE0 and HISS are single points at those structures, at 510 eV. DD-PBE0 has 1/ε∞ = 0.307 of exact exchange, by the film's calculated ε∞, and HISS is a double range-separated hybrid. An even number of electrons was relaxed without spin, and then tested for a lower magnetic state in r²SCAN, but in the hybrids only at saddles with a narrow gap. \"HSE06, relaxed\" is no single point, but has each structure converged again in HSE06. At each charge DFT relaxed starting structures about the site, and for a full shell that stayed there a learned potential proposed more. The lowest form at the site was taken, which needn't be the lowest in the cell. Where hops were searched, it then settled, step by step, into any lower minimum that it reaches with its electrons kept, either over less than 0.2 eV or, if that minimum is no hop away, by a way no higher than its lowest hop. Values are for the settled form unless they say otherwise. Only forms with the H on metal were searched, and a hydroxyl beside trapped electrons may lie lower. Further electrons count as the defect's if a metal within 4.2 Å of the H has a good share of them, so their trap may be a new bond beside it. Some starts at −1 moved metals or an O by 1 to 3 Å to make room for one, and how fast such a form arises is unknown. The learned potential followed up only the first round of those starts, and only where that gave a new or lower form. A hop moves an O or H by over 1.5 Å to another site, or changes what an H is bonded to. It keeps any trapped electrons at every minimum and saddle on its way, and in r²SCAN has a barrier back of at least 0.15 eV. Its barrier is r²SCAN's highest saddle over the start, with no zero-point energy or correction for images. Where it has several, those within 0.1 eV of that one were tested too, and some lower ones, as where its prefactor is large. Its rate adds the waiting time over any of them that lengthens the wait by a quarter or more in some method. An untested one may still be the slowest. A rate is along that one way, and counts no time in any minimum but the start. A hop's end may fall further. A single hop may be undone, so these aren't the activation energies of diffusion. Climbing-image nudged elastic bands (NEBs) ran towards the likeliest neighbouring minima. A saddle was sought at each hump, and any that converged was relaxed down both sides, until saddles, or NEBs with no hump, joined the two ends, or a few rounds had run. The lowest hops found are given, with each sort of end in turn. Rates are from harmonic transition-state theory with quantum modes and no thermal expansion, times Skodje and Truhlar's tunnelling factor for a parabolic barrier. A prefactor is one saddle's rate divided by exp(−barrier/kT), so it includes the zero-point energy, which the barrier leaves out. Every method's rate has r²SCAN's prefactor, in which any other mode within 15 cm⁻¹ of zero counts as 15. The modes are the whole cell's, at the lower cutoff. Structures and charges are r²SCAN's. In, Ga and Zn count as bonded to O within 2.65, 2.35 and 2.5 Å, and to H within 2.45, 2.2 and 2.25. A bond to O is broken or made if it passes that by 0.15 Å on both sides. Coordinates are in Å from the O, the vacant site, the H or the middle of two H.", "film's_making": "The film is modelled by 8 cubic, periodic and stoichiometric cells of 168 atoms, with no surface and no hydrogen of their own. A learned potential cooled each from a melt, at 10 K/ps from 1,900 to 700 K, in a swollen box that it then released, which left it less dense, with wider voids. r²SCAN relaxed the cells to zero pressure, though a cube keeps a shear stress of about 1 GPa, and aged them: it put a vacancy (neutral, and +2) or a proton at each O, or a hydride beside each metal atom, relaxed, undid that and relaxed again, and kept any form that was over 0.04 eV lower with no O–O or metal–metal bond. A wider search can still find lower ones. A sputtered or ALD film isn't made so, and its structure may differ.", "known_errors": "At 34 sites r²SCAN's search was repeated with twice the effort and another seed. Of their 50 lowest barriers, 37 stayed within 0.05 eV. The rest moved by a median of 24%, and three several-fold, mostly as the defect began in another form. At the full cutoff and with opposite finite differences, 12 hops' r²SCAN prefactors moved by 0.08 of a decade (root mean square; 20%), but the harmonic approximation itself wasn't tested. Converged again in cells eight times as large, in r²SCAN at the lower cutoff, 61 barriers moved by 0.10 eV (root mean square; 12% of their mean), and most where the defect rearranges the film widely. Nine more had saddles whose filled level lay over r²SCAN's conduction edge or within 0.3 eV of it, and at least four of those ionised. Even with their electrons kept at the defect, the nine fell by 25% on average (17% in HSE06 at those structures), and two by over 75%. At the same structures, 31 r²SCAN barriers differed in VASP by 0.05 eV (root mean square; 6%). Against the RPA at the same structures, 36 barriers of defects with H were on average 12% lower in r²SCAN, and 7 to 8% in HSE06 and DD-PBE0, while HISS's scattered by 12%. For 24 of bare vacancies, the root mean square difference was 5% in HSE06 and DD-PBE0, 10% in r²SCAN and 14% in HISS.", "lab_check": "We found no measured barrier or rate that is known to be this defect's, so these values are unchecked. Models of films' anneals and transistors' drift that were built on like calculations have missed their tests against measurements.", "cell": {"atoms": "In24 Ga24 Zn24 O96", "side_Å": 13.5, "film's_density_g/cm³": 5.24}, "site": "cell 4, site 93 (Ga2Zn), an O that was chosen at random, apart from its cell's others, but its defect then led to a lower form of the cell, in which it needn't be a typical one", "charges": [{"charge": "+1", "start": {"vacant_O_site_in_the_perfect_film": {"its_metals_(and_how_many_O_each_has)": "Ga at 1.85 Å (4 O), Ga at 1.86 Å (4 O), Zn at 2.27 Å (5 O)", "Bader_charge_e": -1.31, "electron's_potential_energy_over_the_mean_at_O_eV": 0.09}, "hydrogen_is": "H on metal", "hydrogen": [{"nearest_O_Å": 2.763, "its_metals": "Ga at 1.57 Å (3 O)", "Bader_charge_e": -0.4}]}, "search": "56 relaxations at neighbouring places, 31 NEBs and 45 saddles", "ionising": "It can give electrons to the conduction band, as it becomes a hydroxyl. In r²SCAN the lowest such way found has its top 1.95 eV over the start. That is only an upper bound, and has no rate, since the band lies well over its true edge at this k-point.", "hops": [{"hop": "H moves among the metals", "saddles_on_the_way": 2, "H_moves_Å": [1.86], "film's_change": {"furthest_move": "Ga by 1.13 Å", "move_over_0.5_Å": "1 Ga and 1 O", "bonds_broken": "1 In–O and 1 Zn–O", "bonds_made": "1 Ga–O"}, "saddle": {"its_unstable_mode_moves_most": "H", "hydrogen": [{"nearest_O_Å": 2.754, "its_metals": "Zn at 1.61 Å (3 O)", "Bader_charge_e": -0.42}], "atoms_within_3.5_Å_of_the_moving_H_xyz": "H 0.00 0.00 0.00; Zn -1.21 0.63 -0.84; Ga -0.20 -2.70 0.43; O -2.65 -0.67 -0.34; O -0.34 0.73 -2.78; O 2.14 1.90 0.75; O -0.95 -2.08 1.92; O 2.63 0.03 -1.53; Ga 1.43 1.03 -2.58; O -0.88 2.71 1.66; Zn -2.74 -1.10 1.50; In 0.87 2.09 2.49", "imaginary_wavenumber_cm⁻¹": 153}, "end": {"hydrogen_is": "H on metal", "hydrogen": [{"nearest_O_Å": 2.661, "its_metals": "Zn at 1.63 Å (3 O), In at 2.19 Å (4 O)", "Bader_charge_e": -0.43}]}, "end_over_the_start_eV": {"r²SCAN": 0.4, "HSE06": 0.37, "DD-PBE0": 0.3, "HISS": 0.21, "HSE06, relaxed": 0.36}, "barrier_eV": {"r²SCAN": 0.81, "HSE06": 0.79, "DD-PBE0": 0.75, "HISS": 0.72, "HSE06, relaxed": 0.77}, "barrier's_range_across_methods": {"eV": 0.09, "percent_of_their_mean": 11}, "zero-point_change_eV": 0.01, "rates": {"100 °C": {"prefactor_THz": 17.0, "log10_of_the_rate_per_second": {"r²SCAN": 2.3, "HSE06": 2.6, "DD-PBE0": 3.1, "HISS": 3.5, "HSE06, relaxed": 2.8}, "range_in_decades": 1.2, "H's_rate_over_D's": 1.4}, "250 °C": {"prefactor_THz": 18.0, "log10_of_the_rate_per_second": {"r²SCAN": 5.5, "HSE06": 5.7, "DD-PBE0": 6.0, "HISS": 6.3, "HSE06, relaxed": 5.8}, "range_in_decades": 0.8, "H's_rate_over_D's": 1.2}, "400 °C": {"prefactor_THz": 18.0, "log10_of_the_rate_per_second": {"r²SCAN": 7.2, "HSE06": 7.4, "DD-PBE0": 7.6, "HISS": 7.9, "HSE06, relaxed": 7.5}, "range_in_decades": 0.6, "H's_rate_over_D's": 1.2}}}, {"hop": "H moves among the metals", "saddles_on_the_way": 3, "H_moves_Å": [3.96], "film's_change": {"furthest_move": "Ga by 1.31 Å", "move_over_0.5_Å": "1 Ga and 2 Zn", "bonds_broken": "1 Zn–O", "bonds_made": "1 Ga–O"}, "saddle": {"its_unstable_mode_moves_most": "H", "hydrogen": [{"nearest_O_Å": 2.589, "its_metals": "Zn at 1.59 Å (3 O)", "Bader_charge_e": -0.4}], "atoms_within_3.5_Å_of_the_moving_H_xyz": "H 0.00 0.00 0.00; Zn 0.81 -1.22 -0.62; Ga 1.35 1.66 -1.37; O 2.42 0.34 -0.86; O -0.65 -2.51 -1.05; O -0.01 2.82 -0.76; O 0.50 1.04 -2.95; O -3.03 -1.38 0.56; In -1.23 3.00 0.96", "imaginary_wavenumber_cm⁻¹": 44}, "end": {"hydrogen_is": "H on metal", "hydrogen": [{"nearest_O_Å": 2.978, "its_metals": "Zn at 1.55 Å (3 O)", "Bader_charge_e": -0.37}]}, "end_over_the_start_eV": {"r²SCAN": 0.76, "HSE06": 0.79, "DD-PBE0": 0.78, "HISS": 0.81, "HSE06, relaxed": 0.78}, "barrier_eV": {"r²SCAN": 0.91, "HSE06": 0.97, "DD-PBE0": 0.96, "HISS": 0.98, "HSE06, relaxed": 0.97}, "barrier's_range_across_methods": {"eV": 0.07, "percent_of_their_mean": 8}, "zero-point_change_eV": 0.0, "rates": {"100 °C": {"prefactor_THz": 6.4, "log10_of_the_rate_per_second": {"r²SCAN": 0.5, "HSE06": -0.3, "DD-PBE0": -0.1, "HISS": -0.5, "HSE06, relaxed": -0.3}, "range_in_decades": 1.0, "H's_rate_over_D's": 1.3}, "250 °C": {"prefactor_THz": 6.3, "log10_of_the_rate_per_second": {"r²SCAN": 4.0, "HSE06": 3.4, "DD-PBE0": 3.6, "HISS": 3.3, "HSE06, relaxed": 3.5}, "range_in_decades": 0.7, "H's_rate_over_D's": 1.2}, "400 °C": {"prefactor_THz": 6.2, "log10_of_the_rate_per_second": {"r²SCAN": 6.0, "HSE06": 5.5, "DD-PBE0": 5.6, "HISS": 5.4, "HSE06, relaxed": 5.6}, "range_in_decades": 0.5, "H's_rate_over_D's": 1.1}}}, {"hop": "from H on metal to a hydroxyl", "saddles_on_the_way": 1, "H_moves_Å": [2.44], "film's_change": {"furthest_move": "Ga by 1.47 Å", "move_over_0.5_Å": "1 Ga and 1 In", "bonds_broken": "1 In–O and 1 Ga–O"}, "saddle": {"its_unstable_mode_moves_most": "H", "hydrogen": [{"nearest_O_Å": 1.414, "next_O_Å": 2.86, "between_those_O_Å": 3.21, "nearest_O's_metals": "Ga at 1.94 Å (4 O), In at 2.17 Å (5 O), In at 2.20 Å (5 O)", "its_metals": "Ga at 1.64 Å (2 O)", "Bader_charge_e": 0.06}], "atoms_within_3.5_Å_of_the_moving_H_xyz": "H 0.00 0.00 0.00; O -0.98 -0.79 -0.65; Ga 0.59 0.32 1.50; Ga -2.30 0.64 -0.64; O -1.92 2.08 0.46; O 2.06 -0.67 1.96; O -0.47 0.71 2.91; In -0.18 -2.38 -1.94; Zn 1.44 -2.48 1.18; In -2.14 -2.20 0.51; O -0.44 -2.72 1.68; O 1.46 -2.99 -0.84", "imaginary_wavenumber_cm⁻¹": 982}, "end": {"hydrogen_is": "a hydroxyl", "hydrogen": [{"nearest_O_Å": 0.977, "next_O_Å": 2.08, "between_those_O_Å": 3.03, "nearest_O's_metals": "Ga at 1.99 Å (4 O), In at 2.30 Å (5 O), In at 2.39 Å (5 O)", "Bader_charge_e": 0.61}], "trapped_electrons": {"of_the_highest_filled_level": "Ga with 2 O has 17% (and gains 0.97 e), In with 4 O has 6% (and gains 0.26 e)", "closest_of_those_metals": "Ga–In at 2.81 Å, against 4.83 in the perfect film"}}, "end_over_the_start_eV": {"r²SCAN": 0.26, "HSE06": 0.15, "DD-PBE0": 0.19, "HISS": 0.28, "HSE06, relaxed": 0.15}, "barrier_eV": {"r²SCAN": 1.92, "HSE06": 2.01, "DD-PBE0": 2.1, "HISS": 2.25, "HSE06, relaxed": 2.01}, "barrier's_range_across_methods": {"eV": 0.33, "percent_of_their_mean": 16}, "zero-point_change_eV": -0.07, "rates": {"100 °C": {"prefactor_THz": 200.0, "log10_of_the_rate_per_second": {"r²SCAN": -11.6, "HSE06": -12.8, "DD-PBE0": -14.0, "HISS": -16.0, "HSE06, relaxed": -12.8}, "range_in_decades": 4.5, "H's_rate_over_D's": 2.5}, "250 °C": {"prefactor_THz": 100.0, "log10_of_the_rate_per_second": {"r²SCAN": -4.5, "HSE06": -5.3, "DD-PBE0": -6.2, "HISS": -7.7, "HSE06, relaxed": -5.3}, "range_in_decades": 3.2, "H's_rate_over_D's": 1.9}, "400 °C": {"prefactor_THz": 74.0, "log10_of_the_rate_per_second": {"r²SCAN": -0.5, "HSE06": -1.1, "DD-PBE0": -1.8, "HISS": -3.0, "HSE06, relaxed": -1.2}, "range_in_decades": 2.5, "H's_rate_over_D's": 1.7}}}]}], "note_on_the_runs": "A run of rough relaxations has up to four, with the time of all and the steps of the longest.", "run_times": ["rough r²SCAN relaxations of a search, in our DFT code, 45 runs (168 atoms): 280 to 795 s each on 8 vCPUs (AMD EPYC, Intel Xeon).", "rough r²SCAN bands, with their saddles and descents, in our DFT code, 71 runs (168 atoms): 106 to 2,855 s each on 8 vCPUs (AMD EPYC, Intel Xeon).", "r²SCAN saddle search and single point, in our DFT code, 4 runs (168 atoms): 293 to 595 s each on 8 vCPUs (AMD EPYC).", "single points in HSE06, DD-PBE0, HISS, with the search for lower states, in our DFT code, 6 runs (168 atoms): 42 to 55 s each on one H200.", "HSE06 saddle search and single point, in our DFT code, 3 runs (168 atoms): 33 to 36 s each on one H200.", "r²SCAN relaxation and single point, in our DFT code, 3 runs (168 atoms): 224 to 359 s each on 8 vCPUs (AMD EPYC, Intel Xeon).", "HSE06 relaxation and single point, in our DFT code, 3 runs (168 atoms): 24 to 29 s each on one H200.", "the whole cell's rough r²SCAN force constants, by finite differences, in our DFT code, 4 runs (168 atoms): 161 to 206 s each on one H200."]}